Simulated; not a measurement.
{"material": "amorphous Si₅₂Mg₄₈ oxide", "family": "silicate, aluminate and oxynitride glasses", "design": {"Al": 0, "Mg": 48, "Sr": 0, "La": 0, "Y": 0, "Sc": 0, "Ta": 0, "Ti": 0, "nitrogen": 0}, "nominal_atomic_percent": {"Si": 20.64, "Mg": 19.05, "O": 60.32}, "method": "One small cell of this glass, which a learned potential quenched from the melt. r²SCAN in the DFT code relaxed the atoms without spin, in a cell whose volume the potential had set, and HSE06 was run on the result. A gap lies between a cell's highest filled and lowest empty levels at Γ, so tail and defect states count. The formation energy is from the elements' crystals and O₂ and N₂ molecules, with no correction. The quench is many orders of magnitude faster than any real melt's, and the glass has no hydrogen or pores, so a deposited film may be denser or lighter. This composition may crystallise or unmix when it is really melted.", "check_against_measurements": "None of these values has been checked against measurements.", "atoms_in_the_cell": {"Mg": 15, "O": 47, "Si": 16}, "shows_crystalline_order": false, "formation_energy_ev_per_atom": -2.93, "r2scan_gap_ev": 4.629, "hse06_gap_ev": 5.731, "relaxation": {"converged": true, "steps": 5, "energy_change_ev": -0.071, "largest_force_left_ev_per_angstrom": 0.024}, "structure_from_the_learned_potential": {"cubic_cell_side_angstrom": 10.011, "positions_angstrom": {"Mg": [[3.459, 7.066, 0.43], [5.101, 4.734, 0.858], [7.439, 7.55, 4.055], [2.586, 0.172, 5.791], [7.918, 3.587, 9.282], [1.089, 6.497, 2.589], [1.288, 1.799, 9.987], [6.219, 2.107, 1.928], [8.195, 4.819, 3.437], [5.262, 8.901, 5.554], [1.445, 6.589, 5.834], [1.384, 4.657, 9.909], [0.804, 8.144, 0.216], [0.192, 3.564, 7.201], [9.354, 8.69, 6.522]], "O": [[2.272, 1.92, 6.409], [9.214, 2.102, 9.75], [4.222, 5.578, 9.251], [9.654, 4.751, 8.847], [3.472, 8.534, 2.334], [7.829, 1.184, 5.289], [2.594, 8.316, 9.203], [6.231, 2.507, 9.822], [6.416, 7.776, 0.685], [1.078, 4.636, 5.772], [1.498, 8.709, 6.629], [1.676, 3.177, 8.524], [4.557, 3.221, 2.054], [2.872, 6.599, 7.244], [9.278, 0.632, 3.114], [9.354, 8.433, 4.556], [3.916, 1.866, 8.59], [5.316, 6.066, 6.739], [7.567, 5.884, 7.783], [9.883, 6.981, 7.348], [6.329, 0.175, 2.062], [8.731, 0.374, 7.634], [4.302, 6.147, 1.996], [2.971, 1.149, 2.148], [7.053, 5.098, 0.513], [2.346, 3.304, 3.703], [6.231, 1.274, 7.422], [3.964, 9.07, 6.965], [1.992, 3.24, 1.105], [8.809, 7.009, 9.855], [1.615, 6.355, 0.734], [3.764, 4.065, 7.127], [4.071, 0.113, 4.423], [2.574, 6.75, 4.028], [9.891, 2.665, 4.648], [0.185, 4.905, 3.318], [5.281, 7.557, 4.086], [7.998, 6.562, 2.445], [7.702, 2.85, 3.136], [7.069, 8.01, 6.126], [0.545, 10.002, 9.572], [7.456, 5.709, 5.043], [5.422, 9.974, 9.592], [0.408, 8.352, 2.151], [7.971, 9.703, 0.026], [1.628, 9.795, 3.929], [8.304, 2.958, 7.289]], "Si": [[2.749, 8.26, 7.619], [7.746, 1.524, 6.879], [3.005, 2.809, 2.286], [7.557, 6.601, 0.899], [0.124, 9.28, 3.414], [3.118, 9.906, 3.16], [6.87, 6.385, 6.389], [8.633, 1.833, 4.0], [2.949, 2.734, 7.586], [9.026, 6.182, 8.424], [5.45, 1.424, 8.873], [3.972, 7.141, 3.229], [4.1, 5.549, 7.639], [6.51, 9.425, 0.682], [0.953, 3.888, 4.339], [9.084, 0.561, 9.3]]}}, "structure_relaxed_by_dft": {"cubic_cell_side_angstrom": 10.011, "positions_angstrom": {"Mg": [[3.445, 7.063, 0.423], [5.077, 4.728, 0.836], [7.432, 7.527, 4.09], [2.616, 0.165, 5.787], [7.906, 3.583, 9.286], [1.109, 6.507, 2.577], [1.29, 1.795, 9.977], [6.202, 2.093, 1.935], [8.208, 4.814, 3.487], [5.248, 8.863, 5.556], [1.499, 6.597, 5.796], [1.371, 4.653, 9.91], [0.801, 8.135, 0.206], [0.171, 3.6, 7.211], [9.384, 8.705, 6.531]], "O": [[2.29, 1.9, 6.419], [9.223, 2.112, 9.737], [4.224, 5.58, 9.241], [9.635, 4.764, 8.856], [3.471, 8.517, 2.332], [7.845, 1.196, 5.278], [2.592, 8.321, 9.196], [6.244, 2.484, 9.823], [6.405, 7.779, 0.707], [1.065, 4.651, 5.768], [1.51, 8.689, 6.606], [1.681, 3.195, 8.511], [4.542, 3.21, 2.032], [2.875, 6.595, 7.239], [9.277, 0.628, 3.11], [9.371, 8.428, 4.567], [3.927, 1.879, 8.584], [5.316, 6.089, 6.721], [7.546, 5.89, 7.823], [9.864, 7.033, 7.435], [6.336, 0.174, 2.043], [8.769, 0.403, 7.613], [4.292, 6.137, 1.984], [2.956, 1.138, 2.154], [7.024, 5.094, 0.52], [2.341, 3.316, 3.694], [6.251, 1.276, 7.419], [3.964, 9.072, 6.965], [1.984, 3.233, 1.102], [8.798, 6.998, 9.911], [1.602, 6.353, 0.717], [3.772, 4.062, 7.107], [4.081, 0.091, 4.423], [2.58, 6.749, 4.016], [9.879, 2.691, 4.637], [0.194, 4.923, 3.314], [5.29, 7.531, 4.084], [7.959, 6.537, 2.473], [7.702, 2.847, 3.121], [7.067, 8.012, 6.127], [0.542, 9.995, 9.57], [7.506, 5.711, 5.096], [5.406, 9.97, 9.584], [0.392, 8.35, 2.142], [7.961, 9.713, 10.005], [1.633, 9.779, 3.935], [8.294, 2.98, 7.281]], "Si": [[2.749, 8.257, 7.616], [7.758, 1.538, 6.869], [2.994, 2.796, 2.283], [7.525, 6.591, 0.926], [0.132, 9.275, 3.413], [3.127, 9.886, 3.159], [6.877, 6.392, 6.416], [8.644, 1.843, 3.98], [2.952, 2.738, 7.576], [9.0, 6.203, 8.471], [5.457, 1.415, 8.865], [3.984, 7.13, 3.221], [4.106, 5.549, 7.63], [6.501, 9.422, 0.665], [0.955, 3.904, 4.329], [9.087, 0.572, 9.292]]}}, "run_times": ["a learned potential's quench at 7 K/ps in LAMMPS, 4 melts to a run, 4 runs (398 to 401 atoms): 4,022 to 4,281 s each on 4 vCPUs (AMD EPYC).", "a learned potential's quench of 6 small cells in LAMMPS (78 atoms): 286 s on 4 vCPUs (AMD EPYC).", "r²SCAN relaxation, 6 runs (78 to 81 atoms): 30 to 51 s each on 16 vCPUs (Intel Xeon).", "r²SCAN single point, 6 runs (78 to 81 atoms): 6 to 12 s each on 16 vCPUs (AMD EPYC, Intel Xeon).", "HSE06 single point, 6 runs (78 to 81 atoms): 20 to 64 s each on 16 vCPUs (Intel Xeon)."]}